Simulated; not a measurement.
{"formula": "Sn(PF6)F", "space_group": "P1", "property": "infrared spectrum", "method": {"name": "r²SCAN+rVV10, from the harmonic vibrations at Γ and the Born charges, with the response to a field in r²SCAN", "program": "dft", "known_error": "In our tests of r²SCAN on 200 measured infrared and Raman lines of 41 crystals, half of the frequencies were within 1.6% and nine in ten within 7%, soft ones worst, but no intensity was compared with a measurement."}, "notes": ["By symmetry, the optical modes are 51A, seen in both Raman and infrared spectra.", "Only a few kinds of bond are examined in naming a mode's motion, so it may also stretch others.", "The lines are at their harmonic, transverse frequencies. Stability away from Γ wasn't calculated. Intensities are areas, averaged over directions and for a mole of the formula as it's written. A relative one has the largest as 100. Only the main shares of the kinetic energy are given.", "The values leave out spin–orbit coupling.", "The remaining notes are on the crystal's structure and ground state.", "The gap of a halide in r²SCAN+rVV10 is typically 25 to 35% too narrow, by our tests."], "caution": "Some of these results are doubtful; see the notes after them.", "structure": {"cell": {"a": 4.697, "b": 6.998, "c": 7.218, "alpha": 105.32, "beta": 103.42, "gamma": 90.5}, "sites": [["Sn", "1a", 0, 0, 0], ["Sn", "1a", 0.3491, 0.6933, 0.597], ["P", "1a", 0.5954, 0.5394, 0.0864], ["P", "1a", 0.887, 0.158, 0.5167], ["F", "1a", 0.0279, 0.9495, 0.4279], ["F", "1a", 0.0847, 0.1621, 0.7375], ["F", "1a", 0.1533, 0.2774, 0.4795], ["F", "1a", 0.3365, 0.4197, 0.1269], ["F", "1a", 0.3923, 0.5331, 0.8649], ["F", "1a", 0.4656, 0.7466, 0.1751], ["F", "1a", 0.5396, 0.9243, 0.868], ["F", "1a", 0.627, 0.0338, 0.5547], ["F", "1a", 0.6955, 0.1438, 0.2962], ["F", "1a", 0.7233, 0.3342, 0.9894], ["F", "1a", 0.7583, 0.3624, 0.6064], ["F", "1a", 0.8007, 0.5497, 0.301], ["F", "1a", 0.8573, 0.6612, 0.0399], ["F", "1a", 0.986, 0.7701, 0.7274]], "relaxed_in": "r²SCAN+rVV10", "starting_structure": "a guess, made by putting other elements into another crystal's structure, and relaxing or resizing it with learned potentials"}, "values": {"infrared_active_lines": 51, "strongest_line_cm-1": 772, "its_intensity_km_per_mol": 719, "total_intensity_km_per_mol": 3666, "highest_polar_longitudinal_frequency_cm-1": 923, "lines": [{"frequency_cm-1": 45, "symmetry": "A", "relative_intensity": 2, "raman_active": true, "kinetic_energy": "Sn 90%"}, {"frequency_cm-1": 54, "symmetry": "A", "relative_intensity": 5, "raman_active": true, "kinetic_energy": "F 47%, Sn 45%"}, {"frequency_cm-1": 60, "symmetry": "A", "relative_intensity": 7, "raman_active": true, "kinetic_energy": "F 50%, Sn 42%"}, {"frequency_cm-1": 72, "symmetry": "A", "relative_intensity": 1, "raman_active": true, "kinetic_energy": "F 77%, P 18%", "motion": "shifts PF₆ groups"}, {"frequency_cm-1": 73, "symmetry": "A", "relative_intensity": 19, "raman_active": true, "kinetic_energy": "Sn 50%, F 45%"}, {"frequency_cm-1": 82, "symmetry": "A", "relative_intensity": 0, "raman_active": true, "kinetic_energy": "F 88%", "motion": "turns PF₆ groups"}, {"frequency_cm-1": 87, "symmetry": "A", "relative_intensity": 2, "raman_active": true, "kinetic_energy": "F 89%", "motion": "turns PF₆ groups"}, {"frequency_cm-1": 96, "symmetry": "A", "relative_intensity": 3, "raman_active": true, "kinetic_energy": "F 77%, Sn 20%", "motion": "turns PF₆ groups"}, {"frequency_cm-1": 101, "symmetry": "A", "relative_intensity": 1, "raman_active": true, "kinetic_energy": "F 63%, Sn 36%", "motion": "turns PF₆ groups"}, {"frequency_cm-1": 107, "symmetry": "A", "relative_intensity": 0, "raman_active": true, "kinetic_energy": "F 60%, Sn 36%"}, {"frequency_cm-1": 111, "symmetry": "A", "relative_intensity": 0, "raman_active": true, "kinetic_energy": "F 91%", "motion": "turns PF₆ groups"}, {"frequency_cm-1": 114, "symmetry": "A", "relative_intensity": 0, "raman_active": true, "kinetic_energy": "F 77%, Sn 19%"}, {"frequency_cm-1": 117, "symmetry": "A", "relative_intensity": 2, "raman_active": true, "kinetic_energy": "F 73%, Sn 23%"}, {"frequency_cm-1": 121, "symmetry": "A", "relative_intensity": 0, "raman_active": true, "kinetic_energy": "F 91%", "motion": "turns PF₆ groups"}, {"frequency_cm-1": 128, "symmetry": "A", "relative_intensity": 2, "raman_active": true, "kinetic_energy": "F 57%, Sn 36%"}, {"frequency_cm-1": 196, "symmetry": "A", "relative_intensity": 0, "raman_active": true, "kinetic_energy": "F 96%"}, {"frequency_cm-1": 215, "symmetry": "A", "relative_intensity": 2, "raman_active": true, "kinetic_energy": "F 96%"}, {"frequency_cm-1": 254, "symmetry": "A", "relative_intensity": 14, "raman_active": true, "kinetic_energy": "F 70%, Sn 30%", "motion": "stretches Sn–F"}, {"frequency_cm-1": 301, "symmetry": "A", "relative_intensity": 7, "raman_active": true, "kinetic_energy": "F 97%"}, {"frequency_cm-1": 306, "symmetry": "A", "relative_intensity": 1, "raman_active": true, "kinetic_energy": "F 99%", "motion": "bends PF₆ groups"}, {"frequency_cm-1": 309, "symmetry": "A", "relative_intensity": 2, "raman_active": true, "kinetic_energy": "F 99%", "motion": "bends PF₆ groups"}, {"frequency_cm-1": 312, "symmetry": "A", "relative_intensity": 2, "raman_active": true, "kinetic_energy": "F 100%", "motion": "bends PF₆ groups"}, {"frequency_cm-1": 316, "symmetry": "A", "relative_intensity": 4, "raman_active": true, "kinetic_energy": "F 98%", "motion": "bends PF₆ groups"}, {"frequency_cm-1": 319, "symmetry": "A", "relative_intensity": 1, "raman_active": true, "kinetic_energy": "F 100%", "motion": "bends PF₆ groups"}, {"frequency_cm-1": 321, "symmetry": "A", "relative_intensity": 5, "raman_active": true, "kinetic_energy": "F 99%", "motion": "bends PF₆ groups"}, {"frequency_cm-1": 326, "symmetry": "A", "relative_intensity": 10, "raman_active": true, "kinetic_energy": "F 99%", "motion": "stretches Sn–F"}, {"frequency_cm-1": 383, "symmetry": "A", "relative_intensity": 24, "raman_active": true, "kinetic_energy": "F 94%", "motion": "stretches Sn–F"}, {"frequency_cm-1": 454, "symmetry": "A", "relative_intensity": 0, "raman_active": true, "kinetic_energy": "F 100%", "motion": "bends PF₆ groups"}, {"frequency_cm-1": 456, "symmetry": "A", "relative_intensity": 0, "raman_active": true, "kinetic_energy": "F 100%", "motion": "bends PF₆ groups"}, {"frequency_cm-1": 462, "symmetry": "A", "relative_intensity": 0, "raman_active": true, "kinetic_energy": "F 100%", "motion": "bends PF₆ groups"}, {"frequency_cm-1": 466, "symmetry": "A", "relative_intensity": 0, "raman_active": true, "kinetic_energy": "F 100%", "motion": "bends PF₆ groups"}, {"frequency_cm-1": 472, "symmetry": "A", "relative_intensity": 0, "raman_active": true, "kinetic_energy": "F 100%", "motion": "bends PF₆ groups"}, {"frequency_cm-1": 474, "symmetry": "A", "relative_intensity": 0, "raman_active": true, "kinetic_energy": "F 100%", "motion": "bends PF₆ groups"}, {"frequency_cm-1": 516, "symmetry": "A", "relative_intensity": 2, "raman_active": true, "kinetic_energy": "F 96%", "motion": "stretches P–F antisymmetrically"}, {"frequency_cm-1": 528, "symmetry": "A", "relative_intensity": 12, "raman_active": true, "kinetic_energy": "F 82%, P 18%", "motion": "stretches P–F antisymmetrically"}, {"frequency_cm-1": 538, "symmetry": "A", "relative_intensity": 7, "raman_active": true, "kinetic_energy": "F 81%, P 19%", "motion": "bends PF₆ groups"}, {"frequency_cm-1": 539, "symmetry": "A", "relative_intensity": 7, "raman_active": true, "kinetic_energy": "F 80%, P 20%", "motion": "bends PF₆ groups"}, {"frequency_cm-1": 543, "symmetry": "A", "relative_intensity": 1, "raman_active": true, "kinetic_energy": "F 89%", "motion": "bends PF₆ groups"}, {"frequency_cm-1": 545, "symmetry": "A", "relative_intensity": 14, "raman_active": true, "kinetic_energy": "F 78%, P 21%", "motion": "bends PF₆ groups"}, {"frequency_cm-1": 550, "symmetry": "A", "relative_intensity": 0, "raman_active": true, "kinetic_energy": "F 96%", "motion": "stretches P–F antisymmetrically"}, {"frequency_cm-1": 552, "symmetry": "A", "relative_intensity": 0, "raman_active": true, "kinetic_energy": "F 85%", "motion": "bends PF₆ groups"}, {"frequency_cm-1": 556, "symmetry": "A", "relative_intensity": 1, "raman_active": true, "kinetic_energy": "F 87%", "motion": "bends PF₆ groups"}, {"frequency_cm-1": 562, "symmetry": "A", "relative_intensity": 2, "raman_active": true, "kinetic_energy": "F 98%", "motion": "stretches P–F antisymmetrically"}, {"frequency_cm-1": 718, "symmetry": "A", "relative_intensity": 19, "raman_active": true, "kinetic_energy": "F 91%", "motion": "stretches P–F"}, {"frequency_cm-1": 724, "symmetry": "A", "relative_intensity": 5, "raman_active": true, "kinetic_energy": "F 93%", "motion": "stretches P–F"}, {"frequency_cm-1": 772, "symmetry": "A", "relative_intensity": 100, "raman_active": true, "kinetic_energy": "P 52%, F 48%", "motion": "stretches P–F antisymmetrically"}, {"frequency_cm-1": 787, "symmetry": "A", "relative_intensity": 4, "raman_active": true, "kinetic_energy": "P 57%, F 43%", "motion": "stretches P–F antisymmetrically"}, {"frequency_cm-1": 804, "symmetry": "A", "relative_intensity": 93, "raman_active": true, "kinetic_energy": "P 53%, F 47%", "motion": "stretches P–F antisymmetrically"}, {"frequency_cm-1": 818, "symmetry": "A", "relative_intensity": 20, "raman_active": true, "kinetic_energy": "P 55%, F 45%", "motion": "stretches P–F antisymmetrically"}, {"frequency_cm-1": 822, "symmetry": "A", "relative_intensity": 100, "raman_active": true, "kinetic_energy": "P 59%, F 41%", "motion": "stretches P–F antisymmetrically"}, {"frequency_cm-1": 844, "symmetry": "A", "relative_intensity": 0, "raman_active": true, "kinetic_energy": "P 61%, F 39%", "motion": "stretches P–F antisymmetrically"}]}, "ground_state": {"method": "r²SCAN+rVV10", "program": "dft", "energy_above_hull_meV_per_atom": 0, "magnetic_order": "none"}, "notes_on_the_results": {"notes": ["The second strongest line, at 822 cm⁻¹, is 100% as strong as the strongest, so a small error could make them change places.", "The Born charges, as means over directions and each element's atoms, are 3.12 for Sn, 4.39 for P and −1.07 for F. A line's dipole needn't follow from the mean Born charges, since their principal values run from −2.55 to −0.43 for F."]}, "run_times": {"this_property": ["r²SCAN+rVV10 finite-difference Γ-point phonons with their ground state (18 atoms, 45 k-points): 4.7 min on 16 vCPUs (AMD EPYC).", "r²SCAN DFPT permittivity and Born charges with their ground state (18 atoms, 45 k-points, further k-points of its own for the field's response): 22 s on 16 vCPUs (AMD EPYC).", "Together these used 81 vCPU-minutes."]}}